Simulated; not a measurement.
{"subject": "Diffusion of Ta in place of Al, with one Al vacancy, along the Σ3 (111)[1-10] symmetric tilt boundary of IrAl (CsCl type)", "series": ["Vacancies, alone or with a guest, diffusing along the Σ3 (111)[1-10] symmetric tilt boundary of IrAl (CsCl type), in which the moving element changes", "Diffusion of Ta in place of Al, with one Al vacancy, along grain boundaries of IrAl (CsCl type), in which the boundary changes"], "method": "Plane-wave PAW r²SCAN, at a cutoff of 570 eV, with no spin–orbit coupling, zero-point energy, tunnelling or entropy. The periodic cell has 128 sites and one defect, 8.5 Å from its images. Its size is fixed, as are the atoms at its second boundary, 14.5 Å away. The perfect crystal's cell has 128 sites, and meshes that are about as dense. A learned potential proposed the defect's forms and the hops between them, some of several atoms at once, within about 4.5 Å of the boundary. An optimiser of ours then relaxed on r²SCAN's forces the forms that might be lowest, and the forms and saddles of the lowest routes, aiming at 0.03 eV/Å, on 6 k-points and with a Gaussian smearing of 0.25 eV. Those runs had no spin. It passed by those of the host's hops that the potential, corrected by the case's DFT results, put about 0.3 eV or more under their route's top. Hops in which atoms pass from site to site in a ring round the cell, or that take an antisite about half its width from the rest of the defect, were left out. Each relaxed hop was traced from end to end, in steps that move no atom by more than about 1 Å, so a short one may have no points but its ends and its top. No frequencies were calculated. Each energy is a single point on 32 k-points, with a search for lower electronic states, extrapolated from a smearing of 0.15 eV. There the program solves a few k-points and interpolates to the rest, and the search's trials take a coarser mesh. The other methods are such single points on r²SCAN's deciding structures, on 32 k-points, scaled to their own volume of IrAl: PBEsol (330 eV, lengths × 0.9984) and RPBE (330 eV, lengths × 1.0128). Lengths, charges and moments are r²SCAN's. A route is a chain of hops that carries Ta on without end, at least partly along the named direction, and its migration barrier is its highest point over that defect's lowest form. A guest and its vacancy or extra atom travel together, within about half the cell's width, so routes on which they part are left out. Of the host's atoms only Al was sent from site to site, so forms and routes with antisites weren't sought, though any that turned up count. They could raise or lower the barrier. Each migration barrier counts from the lowest state in its own cell, so where the boundary binds the mover it can have a higher one than the crystal and still carry more.", "known_errors": "In random cases without a gap, a second search, twice as hard and on another potential, changed the easiest direction's value by 0.03 eV on average (2% of the mean value), and by over 0.1 eV in 4 of 32, and the other direction's by 0.02 eV on average (1% of the mean value), and by over 0.1 eV in 3 of 32. In tests, mostly of metals' grain boundaries, a new search in a cell of about twice the area changed the easiest direction's value by 0.15 eV on average (8% of the mean value), and by over 0.1 eV in 7 of 12, and the other direction's by 0.13 eV on average (6% of the mean value), and by over 0.1 eV in 3 of 11. One ordered boundary or interface at 0 K isn't a real one, which is more disordered and has many routes. Perfect IrAl is barely stable against vacancies, and in r²SCAN slightly unstable. ", "lab_check": "Too few measurements could be compared to pass or fail our migration barriers in conducting compounds. The mean error of r²SCAN was 1.56 eV for 3 loosely measured activation energies of guests in films of TiN (205% of their size, with all of ours too high). Such measurements disagree widely, and a film may have open gaps between its grains.", "clean_boundary": {"method": "r²SCAN", "crystal": "CsCl type", "sigma": 3, "disorientation_deg": 60.0, "energy_J_m2": 1.556, "excess_volume_A": 0.63, "work_of_separation_J_m2": 3.53, "roomiest_hole_radius_A": 2.11, "roomiest_hole_radius_in_the_bulk_A": 1.67, "repeat_in_coincidence_cells": 1, "found_by": "A search of 949 trials on interatomic potentials, ranked by the learned PET-MAD, varied the grains' slide, the boundary's number of atoms and its repeat, at the crystal's composition. r²SCAN relaxed the lowest candidates, and this is the lowest of those that ended soundly, or the simplest that ties with it."}, "in_the_perfect_crystal": [{"defect": "Ta in place of Al, with one Al vacancy", "searched": {"PET-MAD": {"starts": 20, "forms": 5, "paths": 5}, "r²SCAN": {"forms": 3, "paths": 1}}, "forms": [{"form": "A", "Ta": {"neighbours_A": {"Ir": [2.59, 2.59, 2.59, 2.59, 2.66, 2.66, 2.66, 2.66], "Al": [3.01, 3.01, 3.01, 3.01, 3.09]}, "next_atom_beyond_those_A": 4.16, "Voronoi_volume_A3": 14.2, "from_the_nearest_Al_site_A": 0.08, "Bader_charge_e": 1.71}, "emptiest_Al_site_before_it_was_emptied": {"neighbours_A": {"Ir": [2.59, 2.59, 2.59, 2.59, 2.59, 2.59, 2.59, 2.59], "Al": [2.99, 2.99, 2.99, 2.99, 2.99, 2.99]}, "next_atom_beyond_those_A": 4.23, "Voronoi_volume_A3": 13.4}, "nearest_atom_to_that_site_now_A": 2.6, "Ta_to_that_A": 2.92, "over_the_lowest_form_eV": {"r²SCAN": 0.0}}], "main_hops": [{"hop": 1, "between_forms": ["A", "A"], "atoms_that_move_A": [["Ta", 2.84]], "Ta_at_the_top": {"neighbours_A": {"Ir": [2.42, 2.42, 2.42, 2.43]}, "next_atom_beyond_those_A": 3.3, "Voronoi_volume_A3": 18.3, "Bader_charge_e": 1.66}, "top_over_its_two_ends_eV": {"r²SCAN": [4.38, 4.38]}, "top_over_the_lowest_form_eV": {"r²SCAN": 4.38}}], "lowest_route_in_any_direction": {"hops_in_a_repeat": 5, "repeat_A": 2.99, "highest_hop": 1, "migration_barrier_eV": {"r²SCAN": 4.38, "PBEsol": 4.22, "RPBE": 3.91}}}], "at_the_boundary": [{"defect": "Ta in place of Al, with one Al vacancy", "searched": {"PET-MAD": {"starts": 47, "forms": 32, "paths": 47}, "r²SCAN": {"forms": 4, "paths": 1}}, "forms": [{"form": "A", "Ta": {"height_A": 0.12, "neighbours_A": {"Ir": [2.68, 2.68, 2.68, 2.81, 2.81, 2.81, 2.88, 3.06], "Al": [3.1, 3.1, 3.1, 3.2, 3.2, 3.21]}, "next_atom_beyond_those_A": 4.23, "Voronoi_volume_A3": 17.3, "from_the_nearest_Al_site_A": 0.12, "Bader_charge_e": 1.73}, "emptiest_Al_site_before_it_was_emptied": {"height_A": 1.96, "neighbours_A": {"Ir": [2.53, 2.53, 2.53, 2.65, 2.65, 2.65, 2.7], "Al": [3.05, 3.05, 3.05, 3.13, 3.13, 3.13]}, "next_atom_beyond_those_A": 3.92, "Voronoi_volume_A3": 15.2}, "nearest_atom_to_that_site_now_A": 2.56, "Ta_to_that_A": 5.22, "over_the_lowest_form_eV": {"r²SCAN": 0.0}}, {"form": "B", "Ta": {"height_A": 0.08, "neighbours_A": {"Ir": [2.72, 2.73, 2.73, 2.76, 2.78, 2.79, 2.89, 3.01], "Al": [3.13, 3.13, 3.17, 3.17, 3.17, 3.19]}, "next_atom_beyond_those_A": 4.22, "Voronoi_volume_A3": 17.5, "from_the_nearest_Al_site_A": 0.08, "Bader_charge_e": 1.69}, "emptiest_Al_site_before_it_was_emptied": {"height_A": 3.79, "neighbours_A": {"Ir": [2.5, 2.58, 2.58, 2.58, 2.59, 2.6, 2.6, 2.6], "Al": [2.98, 2.98, 2.98, 3.05, 3.05, 3.05]}, "next_atom_beyond_those_A": 4.22, "Voronoi_volume_A3": 13.3}, "nearest_atom_to_that_site_now_A": 2.42, "Ta_to_that_A": 4.44, "over_the_lowest_form_eV": {"r²SCAN": 0.03}}, {"form": "C", "Ta": {"height_A": 0.07, "neighbours_A": {"Ir": [2.66, 2.71, 2.71, 2.72, 2.76, 2.81, 2.81, 2.88, 2.99], "Al": [3.1, 3.1, 3.17, 3.18, 3.33]}, "next_atom_beyond_those_A": 4.07, "Voronoi_volume_A3": 16.6, "from_the_nearest_Al_site_A": 0.07, "Bader_charge_e": 1.69}, "emptiest_Al_site_before_it_was_emptied": {"height_A": 1.96, "neighbours_A": {"Ir": [2.53, 2.53, 2.53, 2.65, 2.65, 2.65, 2.7], "Al": [3.05, 3.05, 3.05, 3.13, 3.13, 3.13]}, "next_atom_beyond_those_A": 3.92, "Voronoi_volume_A3": 15.2}, "nearest_atom_to_that_site_now_A": 1.48, "Ta_to_that_A": 3.11, "host_atoms_well_off_their_sites": 1, "over_the_lowest_form_eV": {"r²SCAN": 0.35}}, {"form": "D", "Ta": {"height_A": 1.85, "neighbours_A": {"Ir": [2.56, 2.56, 2.56, 2.68, 2.73, 2.73, 2.78], "Al": [3.1, 3.1, 3.11, 3.11, 3.17]}, "next_atom_beyond_those_A": 3.78, "Voronoi_volume_A3": 16.8, "from_the_nearest_Al_site_A": 0.12, "Bader_charge_e": 1.69}, "emptiest_Al_site_before_it_was_emptied": {"height_A": 0.0, "neighbours_A": {"Ir": [2.76, 2.76, 2.76, 2.76, 2.76, 2.76, 2.97, 2.97], "Al": [3.13, 3.13, 3.13, 3.13, 3.13, 3.13]}, "next_atom_beyond_those_A": 4.23, "Voronoi_volume_A3": 17.4}, "nearest_atom_to_that_site_now_A": 2.8, "Ta_to_that_A": 3.02, "over_the_lowest_form_eV": {"r²SCAN": 1.1}}], "main_hops": [{"hop": 1, "between_forms": ["D", "C"], "atoms_that_move_A": [["Ta", 3.0], ["Ir", 2.42]], "Ta_at_the_top": {"height_A": 0.38, "neighbours_A": {"Ir": [2.5, 2.54, 2.55, 2.69, 2.7, 2.78], "Al": [2.79]}, "next_atom_beyond_those_A": 3.35, "Voronoi_volume_A3": 18.1, "Bader_charge_e": 1.59}, "top_over_its_two_ends_eV": {"r²SCAN": [1.35, 2.11]}, "top_over_the_lowest_form_eV": {"r²SCAN": 2.46}}], "lowest_route_along_[1-10]": {"hops_in_a_repeat": 12, "repeat_A": {"[1-10]": 2.12, "[11-2]": 3.67}, "highest_hop": 1, "migration_barrier_eV": {"r²SCAN": 2.46, "PBEsol": 2.35, "RPBE": 2.14}}, "lowest_route_along_[11-2]": {"hops_in_a_repeat": 12, "repeat_A": {"[1-10]": 2.12, "[11-2]": 3.67}, "highest_hop": 1, "migration_barrier_eV": {"r²SCAN": 2.46, "PBEsol": 2.35, "RPBE": 2.14}}}], "result": {"in the perfect crystal": {"migration_barrier_eV": {"r²SCAN": 4.38, "PBEsol": 4.22, "RPBE": 3.91}}, "along [1-10]": {"migration_barrier_eV": {"r²SCAN": 2.46, "PBEsol": 2.35, "RPBE": 2.14}}, "along [11-2]": {"migration_barrier_eV": {"r²SCAN": 2.46, "PBEsol": 2.35, "RPBE": 2.14}}, "easiest_top_over_the_lowest_state_in_the_perfect_crystal_eV": {"r²SCAN": 2.07, "PBEsol": 2.01, "RPBE": 1.81}, "easiest_direction_less_the_perfect_crystal_eV": {"r²SCAN": -1.92, "PBEsol": -1.87, "RPBE": -1.77}, "with_the_segregation_energy_counted": {"about": "That difference plus the segregation energy is the change in the activation energy of the flux that this defect carries, while it's dilute and in equilibrium with the perfect crystal. A strongly bound one soon fills its sites, and then gains less. Another defect may carry more.", "easiest_direction_less_the_perfect_crystal_eV": {"r²SCAN": -2.3, "PBEsol": -2.21, "RPBE": -2.09}, "agreement": "The methods agree on the sign. In r²SCAN, PBEsol and RPBE that flux has a lower activation energy along the boundary. They span 0.21 eV, or 9% of the largest."}, "log10_rates": {"about": "The common logarithm of (kT/h) exp(−E/kT), per second, with that migration barrier as E. The prefactor is assumed, and entropies and correlation are left out, so it may be off by a few powers of ten. It's for a defect that is already there.", "at_100_C": {"easiest direction": {"r²SCAN": -20.3, "PBEsol": -18.8, "RPBE": -16.0, "spread": 4.3}, "perfect crystal": {"r²SCAN": -46.3, "PBEsol": -44.1, "RPBE": -39.9, "spread": 6.4}}, "at_400_C": {"easiest direction": {"r²SCAN": -5.3, "PBEsol": -4.4, "RPBE": -2.9, "spread": 2.4}, "perfect crystal": {"r²SCAN": -19.6, "PBEsol": -18.4, "RPBE": -16.1, "spread": 3.5}}}}, "structures": {"of": "Ta in place of Al, with one Al vacancy, at the boundary, relaxed in r²SCAN", "cell_A": [[8.4672, 0.0, 0.0], [4.2336, 7.3328, 0.0], [0.0, 0.0, 28.9184]], "boundary_at_z_A": 14.46, "symbols": "Ir Ir Ir Ir Ir Ir Ir Ir Al Al Al Al Al Al Al Al Al Al Al Al Ir Ir Ir Ir Ir Ir Ir Ir Ir Ir Ir Ir Ir Ir Ir Ir Ir Ir Ir Ir Ir Ir Ir Ir Ir Ir Ir Ir Ir Ir Ir Ir Ir Ir Ir Ir Ir Ir Ir Ir Ir Ir Ir Ir Ir Ir Ir Ir Ir Ir Ir Ir Ir Ir Ir Ir Al Al Al Al Al Al Al Al Al Al Al Al Al Al Al Al Al Al Al Al Al Al Al Al Al Al Al Al Al Al Al Al Al Al Al Al Al Al Al Al Al Al Al Al Al Al Al Al Al Al Ta", "lowest_form_A": [[3.18, 3.06, 1.29], [3.18, 3.06, 27.63], [5.29, 6.72, 1.29], [5.29, 6.72, 27.63], [7.41, 3.06, 1.29], [7.41, 3.06, 27.63], [9.53, 6.72, 1.29], [9.53, 6.72, 27.63], [3.18, 0.61, 0.0], [1.06, 1.83, 1.96], [1.06, 1.83, 26.96], [5.29, 4.28, 0.0], [3.18, 5.5, 1.96], [3.18, 5.5, 26.96], [7.41, 0.61, 0.0], [5.29, 1.83, 1.96], [5.29, 1.83, 26.96], [9.53, 4.28, 0.0], [7.41, 5.5, 1.96], [7.41, 5.5, 26.96], [3.18, 0.61, 2.97], [1.06, 1.83, 4.66], [3.18, 3.06, 6.37], [3.18, 0.62, 8.08], [1.07, 1.84, 9.79], [3.18, 3.06, 11.47], [3.18, 0.65, 13.16], [3.18, 0.62, 15.74], [3.18, 3.06, 17.4], [1.06, 1.84, 19.11], [3.18, 0.61, 20.83], [3.18, 3.06, 22.54], [1.06, 1.83, 24.25], [3.18, 0.61, 25.95], [5.29, 4.28, 2.97], [3.18, 5.5, 4.66], [5.3, 6.72, 6.38], [5.29, 4.28, 8.08], [3.18, 5.49, 9.79], [5.28, 6.73, 11.52], [5.26, 4.26, 13.16], [5.29, 4.28, 15.74], [5.3, 6.72, 17.42], [3.18, 5.5, 19.11], [5.29, 4.28, 20.83], [5.29, 6.72, 22.54], [3.18, 5.5, 24.25], [5.29, 4.28, 25.95], [7.41, 0.61, 2.97], [5.29, 1.83, 4.66], [7.41, 3.06, 6.38], [7.41, 0.61, 8.09], [5.29, 1.84, 9.79], [7.41, 3.04, 11.52], [7.42, 0.62, 13.22], [7.41, 0.61, 15.73], [7.41, 3.06, 17.42], [5.29, 1.84, 19.11], [7.41, 0.61, 20.83], [7.41, 3.06, 22.54], [5.29, 1.83, 24.25], [7.41, 0.61, 25.95], [9.52, 4.28, 2.97], [7.41, 5.5, 4.67], [9.53, 6.72, 6.38], [9.53, 4.28, 8.08], [7.41, 5.5, 9.81], [9.54, 6.73, 11.51], [9.56, 4.26, 13.16], [9.54, 4.28, 15.74], [9.52, 6.72, 17.42], [7.41, 5.5, 19.11], [9.53, 4.28, 20.83], [9.53, 6.72, 22.54], [7.41, 5.5, 24.25], [9.52, 4.28, 25.95], [3.18, 3.06, 3.78], [3.18, 0.61, 5.49], [1.06, 1.83, 7.23], [3.18, 3.06, 8.95], [3.18, 0.57, 10.68], [1.05, 1.83, 12.46], [1.06, 1.83, 16.41], [3.18, 0.62, 18.24], [3.18, 3.06, 19.94], [1.06, 1.83, 21.68], [3.18, 0.61, 23.42], [3.18, 3.06, 25.13], [5.29, 6.72, 3.79], [5.3, 4.28, 5.49], [3.18, 5.5, 7.23], [5.3, 6.72, 8.99], [5.33, 4.3, 10.68], [3.18, 5.52, 12.46], [5.37, 6.69, 14.4], [3.18, 5.51, 16.41], [5.29, 4.28, 18.24], [5.3, 6.72, 19.94], [3.18, 5.5, 21.68], [5.29, 4.28, 23.42], [5.29, 6.72, 25.13], [7.41, 3.06, 3.79], [7.41, 0.61, 5.5], [5.3, 1.83, 7.23], [7.41, 3.06, 8.99], [7.41, 0.61, 10.7], [5.31, 1.83, 12.46], [7.42, 3.14, 14.4], [5.3, 1.83, 16.41], [7.41, 0.61, 18.23], [7.41, 3.06, 19.94], [5.29, 1.83, 21.68], [7.41, 0.61, 23.42], [7.41, 3.06, 25.13], [9.53, 6.72, 3.79], [9.53, 4.28, 5.49], [7.41, 5.5, 7.26], [9.53, 6.72, 8.99], [9.49, 4.3, 10.68], [9.47, 6.69, 14.4], [7.41, 5.5, 16.4], [9.53, 4.28, 18.24], [9.53, 6.72, 19.94], [7.41, 5.5, 21.68], [9.53, 4.28, 23.42], [9.53, 6.72, 25.13], [3.18, 3.06, 14.34]], "top_of_the_easiest_route_A": [[3.18, 3.06, 1.29], [3.18, 3.06, 27.63], [5.29, 6.72, 1.29], [5.29, 6.72, 27.63], [7.41, 3.06, 1.29], [7.41, 3.06, 27.63], [9.53, 6.72, 1.29], [9.53, 6.72, 27.63], [3.18, 0.61, 0.0], [1.06, 1.83, 1.96], [1.06, 1.83, 26.96], [5.29, 4.28, 0.0], [3.18, 5.5, 1.96], [3.18, 5.5, 26.96], [7.41, 0.61, 0.0], [5.29, 1.83, 1.96], [5.29, 1.83, 26.96], [9.53, 4.28, 0.0], [7.41, 5.5, 1.96], [7.41, 5.5, 26.96], [3.18, 0.62, 2.97], [1.07, 1.84, 4.67], [3.19, 3.06, 6.38], [3.21, 0.63, 8.08], [1.09, 1.85, 9.82], [3.21, 3.08, 11.57], [3.39, 0.46, 13.11], [3.09, 0.58, 15.76], [3.15, 3.04, 17.39], [1.02, 1.81, 19.11], [3.15, 0.6, 20.83], [3.16, 3.04, 22.53], [1.04, 1.83, 24.26], [3.17, 0.61, 25.95], [5.3, 4.28, 2.97], [3.19, 5.51, 4.66], [5.31, 6.74, 6.38], [5.31, 4.29, 8.08], [3.22, 5.52, 9.79], [5.35, 6.74, 11.49], [5.29, 4.28, 13.22], [5.28, 4.27, 15.74], [5.26, 6.69, 17.43], [3.14, 5.49, 19.11], [5.27, 4.26, 20.84], [5.27, 6.71, 22.54], [3.16, 5.49, 24.25], [5.28, 4.27, 25.95], [7.42, 0.62, 2.97], [5.31, 1.84, 4.66], [7.43, 3.07, 6.38], [7.44, 0.63, 8.1], [5.33, 1.86, 9.79], [7.46, 3.1, 11.49], [8.56, 1.27, 13.36], [7.29, 0.54, 15.65], [7.36, 3.04, 17.43], [5.27, 1.81, 19.11], [7.38, 0.6, 20.82], [7.39, 3.04, 22.54], [5.28, 1.83, 24.25], [7.4, 0.61, 25.95], [9.53, 4.28, 2.97], [7.42, 5.51, 4.66], [9.55, 6.73, 6.37], [9.56, 4.3, 8.08], [7.44, 5.52, 9.76], [9.63, 6.78, 11.42], [9.5, 4.54, 13.11], [9.46, 4.22, 15.76], [9.49, 6.7, 17.4], [7.38, 5.48, 19.12], [9.5, 4.26, 20.83], [9.51, 6.71, 22.54], [7.4, 5.49, 24.26], [9.52, 4.27, 25.95], [3.18, 3.06, 3.79], [3.19, 0.62, 5.49], [1.08, 1.85, 7.27], [3.2, 3.07, 9.0], [3.21, 0.66, 10.65], [0.94, 1.76, 16.48], [3.15, 0.6, 18.25], [3.15, 3.04, 19.92], [1.03, 1.82, 21.69], [3.16, 0.6, 23.42], [3.17, 3.05, 25.13], [5.3, 6.73, 3.79], [5.31, 4.29, 5.5], [3.2, 5.52, 7.24], [5.32, 6.75, 8.98], [5.32, 4.29, 10.69], [3.23, 5.6, 12.49], [5.39, 6.64, 14.53], [3.13, 5.47, 16.35], [5.24, 4.25, 18.24], [5.26, 6.7, 19.95], [3.15, 5.49, 21.68], [5.28, 4.27, 23.42], [5.28, 6.72, 25.13], [7.42, 3.06, 3.79], [7.43, 0.62, 5.51], [5.32, 1.85, 7.24], [7.44, 3.07, 8.98], [7.5, 0.66, 10.84], [5.41, 1.83, 12.49], [7.39, 3.18, 14.53], [5.24, 1.81, 16.35], [7.36, 0.58, 18.17], [7.38, 3.04, 19.95], [5.27, 1.82, 21.68], [7.39, 0.6, 23.42], [7.4, 3.05, 25.13], [9.54, 6.73, 3.79], [9.54, 4.29, 5.49], [7.43, 5.51, 7.22], [9.56, 6.74, 8.96], [9.58, 4.28, 10.65], [7.33, 5.46, 12.42], [9.44, 6.67, 14.58], [7.37, 5.48, 16.43], [9.5, 4.26, 18.25], [9.5, 6.71, 19.94], [7.39, 5.49, 21.69], [9.51, 4.27, 23.42], [9.52, 6.72, 25.13], [2.16, 2.47, 14.08]]}, "run_times": ["search for forms and paths on the learned potential PET-MAD (127 atoms): 972 s on 16 vCPUs (AMD EPYC).", "force constants on the learned potential PET-MAD, from which DFT's optimiser starts, 4 runs (127 atoms): 28 to 45 s each on 8 vCPUs (Intel Xeon).", "r²SCAN relaxations of forms, paths and saddles in the DFT code, 4 runs (127 atoms): 12 to 36 s each on one H100.", "search for forms and paths on the learned potential PET-MAD, 6 runs (127 atoms): 2 to 245 s each on 8 vCPUs (AMD EPYC, Intel Xeon).", "r²SCAN single point, with a search for lower electronic states, in the DFT code, 7 runs (127 atoms): 37 to 59 s each on one H100.", "PBEsol stresses of the perfect crystal, for its lattice, in the DFT code (2 atoms): 8 s on 16 vCPUs (AMD EPYC).", "PBEsol single point, with a search for lower electronic states, in the DFT code, 5 runs (127 atoms): 18 to 33 s each on one H100.", "RPBE stresses of the perfect crystal, for its lattice, in the DFT code (2 atoms): 8 s on 16 vCPUs (AMD EPYC).", "RPBE single point, with a search for lower electronic states, in the DFT code, 5 runs (127 atoms): 18 to 34 s each on one H100.", "r²SCAN single point, with a search for lower electronic states, in the DFT code (128 atoms): 44 s on one H200.", "PBEsol single point, with a search for lower electronic states, in the DFT code (128 atoms): 16 s on one H200.", "RPBE single point, with a search for lower electronic states, in the DFT code (128 atoms): 17 s on one H200.", "r²SCAN relaxations of forms, paths and saddles in the DFT code, 3 runs (127 atoms): 465 to 984 s each on 8 vCPUs (AMD EPYC 9755).", "r²SCAN single point, with a search for lower electronic states, in the DFT code (128 atoms): 322 s on 16 vCPUs (AMD EPYC).", "PBEsol single point, with a search for lower electronic states, in the DFT code (128 atoms): 93 s on 16 vCPUs (AMD EPYC).", "RPBE single point, with a search for lower electronic states, in the DFT code (128 atoms): 83 s on 16 vCPUs (AMD EPYC)."]}